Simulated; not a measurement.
{"formula": "K2TiH2F8", "space_group": "P2_1/c", "property": "orbital make-up of the electronic states", "method": {"name": "r²SCAN, with Löwdin's projections of the states", "program": "our DFT code", "known_error": "In our tests on 61 crystals, our DFT code and VASP agreed within 0.05 eV on a centre and 1 point on a share nine times in ten, but another choice of orbitals often changes a share by 10 to 60% of itself, and typically moves a centre by 0.1 eV, or by 0.3 for an early metal's d and 0.7 for a metal's p."}, "notes": ["Our DFT code projects the states on free atoms' orbitals, made orthogonal by Löwdin's method, and our own script averages over energy, so counts and shares are approximate.", "A shell's centre is the mean energy of the middle 80% of its filled states, over all its element's atoms, and its marks are the means around their 10% and 90% points. Its count includes its share of the bonds, so a formally empty shell has one too.", "What a shell has below the lowest energy that is counted, as in the 2s bands of N, O and F, is left out, so its count can be short.", "Energies are from the valence-band top, and states are counted down to −12 eV, or −17 for K 3p. A shell may have gaps between its marks, so its centre is a mean and needn't be a level. Weight in a distant band can pull a mark far out, and the centre too.", "The shares of the highest filled and the lowest empty state are means over any states that are degenerate with them. Those within 0.3 eV can differ, since a flatter band nearby can outweigh that state.", "The rest of the states lies in shells that aren't named, such as most elements' outer s, or in no orbital, as between the atoms. Most metals' empty p shells aren't projected on, so their neighbours' counts and shares take in part of that weight.", "The remaining notes are on the crystal's structure and ground state.", "The gap of a halide in r²SCAN is typically 25 to 35% too narrow, by our tests."], "values": {"filled_shells": {"K 3p": {"electrons_per_atom": 6.0, "centre_eV": -8.85, "lower_mark_eV": -8.9, "upper_mark_eV": -8.8}, "Ti 3d": {"electrons_per_atom": 1.7, "centre_eV": -2.48, "lower_mark_eV": -2.9, "upper_mark_eV": -1.9}, "H 1s": {"electrons_per_atom": 0.3, "centre_eV": -5.18, "lower_mark_eV": -5.3, "upper_mark_eV": -5.0}, "F 2p": {"electrons_per_atom": 5.6, "centre_eV": -1.43, "lower_mark_eV": -3.5, "upper_mark_eV": -0.4}}, "shares_within_0.3_eV_of_the_valence_band_top_percent": {"F 2p": 100}, "shares_within_0.3_eV_of_the_conduction_band_bottom_percent": {"Ti 3d": 82, "F 2p": 15, "the rest": 3}, "shares_of_the_highest_filled_state_percent": {"F 2p": 100}, "shares_of_the_lowest_empty_state_percent": {"Ti 3d": 83, "F 2p": 14, "H 1s": 1, "the rest": 3}}, "structure": {"cell": {"a": 5.313, "b": 7.976, "c": 8.53, "beta": 92.21}, "sites": [["K", "4e", 0.4299, 0.188, 0.7121], ["Ti", "2a", 0, 0, 0], ["H", "4e", 0.1357, 0.6597, 0.0522], ["F", "4e", 0.0914, 0.2292, 0.9646], ["F", "4e", 0.1776, 0.0036, 0.1918], ["F", "4e", 0.2864, 0.5695, 0.4021], ["F", "4e", 0.2964, 0.6035, 0.0592]], "relaxed_in": "r²SCAN", "starting_structure": "a guess, made by putting other elements into another crystal's structure, and relaxing or resizing it with learned potentials"}, "ground_state": {"method": "r²SCAN", "program": "our DFT code", "energy_above_hull_meV_per_atom": 1, "magnetic_order": "none"}, "notes_on_the_results": {"notes": ["The highest energy at which K 3p holds most of the states is −8.75 eV, and the next band begins 3.35 eV above that."]}, "run_times": {"this_property": ["Our DFT code, r²SCAN single point with density of states (26 atoms, 60 k-points, 539-point k-mesh for the density of states): 82 s on 16 vCPUs (Intel Xeon)."]}}